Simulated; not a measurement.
{"series": "OH replaced by Cl, on hydroxylated rutile SnO₂(110), with 4.7 terminal OH and 4.7 bridging OH per nm²", "what_changes": "the coverage", "about": "These values are gathered from the members' own records, and the series may have further members that aren't given here. A pair of members is compared in the methods that have both. The methods disagree on it if two put it in opposite orders, each by more than any stated margin, and it's otherwise too close to tell if one is within that margin. Signs are counted likewise. A percentage is null where the mean size is within the margin. Agreement between methods doesn't show that they're right.", "quantities": [{"quantity": "the mean energy of OH(surface) + HCl(g) → Cl(surface) + H₂O(g), in eV", "methods_and_checks": ["r²SCAN+rVV10, on the lowest structures that a search on learned potentials and DFT's relaxations found. A mean or a change counts from the starting surface. RPBE, rev-vdW-DF2 and HSE06 are single points on the r²SCAN+rVV10 structures and lattice, and of those only rev-vdW-DF2 has dispersion. The cell keeps the untreated lattice, so a modified layer can be strained. Energies have no zero-point, thermal or spin–orbit terms, and none is a barrier. These values haven't been checked against measurements."], "members": [{"member": "0.8 per nm², or 1/6 for each (1×1) cell of the unreconstructed face", "note": "The added atoms lie on the surface, and break none of its back bonds.", "r²SCAN+rVV10": -0.38, "RPBE": -0.3, "rev-vdW-DF2": -0.35, "HSE06": -0.39}, {"member": "2.3 per nm², or 1/2 for each (1×1) cell of the unreconstructed face", "note": "The added atoms lie on the surface, and break none of its back bonds.", "r²SCAN+rVV10": -0.35, "RPBE": -0.26, "rev-vdW-DF2": -0.32, "HSE06": -0.35}, {"member": "4.7 per nm², or 1 for each (1×1) cell of the unreconstructed face", "note": "The added atoms lie on the surface, and break none of its back bonds.", "r²SCAN+rVV10": -0.28, "RPBE": -0.19, "rev-vdW-DF2": -0.25, "HSE06": -0.29}, {"member": "7.0 per nm², or 3/2 for each (1×1) cell of the unreconstructed face", "note": "The added atoms lie on the surface, and break none of its back bonds.", "r²SCAN+rVV10": -0.12, "RPBE": -0.03, "rev-vdW-DF2": -0.11, "HSE06": -0.11}, {"member": "9.3 per nm², or 2 for each (1×1) cell of the unreconstructed face", "note": "The added atoms lie on the surface, and break none of its back bonds.", "r²SCAN+rVV10": 0.04, "RPBE": 0.12, "rev-vdW-DF2": 0.03, "HSE06": 0.04}], "agreement": {"margin": 0.03, "all methods": {"on_each_member's_sign": {"agree": 3, "disagree": 0, "too_close_to_tell": 2}, "on_each_pair's_order": {"agree": 9, "disagree": 0, "too_close_to_tell": 1}}, "RPBE against r²SCAN+rVV10": {"on_each_member's_sign": {"agree": 4, "disagree": 0, "too_close_to_tell": 1}, "on_each_pair's_order": {"agree": 9, "disagree": 0, "too_close_to_tell": 1}, "mean_difference": 0.086, "mean_absolute_difference_as_percent_of_the_mean_size": 36.8, "mean_absolute_difference_in_changes_between_members_as_percent_of_their_mean_size": 2.8}, "rev-vdW-DF2 against r²SCAN+rVV10": {"on_each_member's_sign": {"agree": 4, "disagree": 0, "too_close_to_tell": 1}, "on_each_pair's_order": {"agree": 9, "disagree": 0, "too_close_to_tell": 1}, "mean_difference": 0.018, "mean_absolute_difference_as_percent_of_the_mean_size": 9.4, "mean_absolute_difference_in_changes_between_members_as_percent_of_their_mean_size": 9.3}, "HSE06 against r²SCAN+rVV10": {"on_each_member's_sign": {"agree": 5, "disagree": 0}, "on_each_pair's_order": {"agree": 9, "disagree": 0, "too_close_to_tell": 1}, "mean_difference": -0.002, "mean_absolute_difference_as_percent_of_the_mean_size": 2.6, "mean_absolute_difference_in_changes_between_members_as_percent_of_their_mean_size": 4.7}}}, {"quantity": "the rise of the vacuum level over the slab's inside, in eV", "methods_and_checks": ["r²SCAN+rVV10, on the lowest structures that a search on learned potentials and DFT's relaxations found. A mean or a change counts from the starting surface. RPBE, rev-vdW-DF2 and HSE06 are single points on the r²SCAN+rVV10 structures and lattice, and of those only rev-vdW-DF2 has dispersion. The cell keeps the untreated lattice, so a modified layer can be strained. Energies have no zero-point, thermal or spin–orbit terms, and none is a barrier. These values haven't been checked against measurements."], "members": [{"member": "0.8 per nm², or 1/6 for each (1×1) cell of the unreconstructed face", "r²SCAN+rVV10": 0.19, "RPBE": 0.19, "rev-vdW-DF2": 0.18, "HSE06": 0.18}, {"member": "2.3 per nm², or 1/2 for each (1×1) cell of the unreconstructed face", "r²SCAN+rVV10": 0.52, "RPBE": 0.51, "rev-vdW-DF2": 0.49, "HSE06": 0.51}, {"member": "4.7 per nm², or 1 for each (1×1) cell of the unreconstructed face", "r²SCAN+rVV10": 0.83, "RPBE": 0.82, "rev-vdW-DF2": 0.76, "HSE06": 0.81}, {"member": "7.0 per nm², or 3/2 for each (1×1) cell of the unreconstructed face", "r²SCAN+rVV10": 1.1, "RPBE": 1.08, "rev-vdW-DF2": 1.02, "HSE06": 1.09}, {"member": "9.3 per nm², or 2 for each (1×1) cell of the unreconstructed face", "r²SCAN+rVV10": 1.24, "RPBE": 1.14, "rev-vdW-DF2": 0.94, "HSE06": 1.22}], "agreement": {"margin": 0.03, "all methods": {"on_each_member's_sign": {"agree": 5, "disagree": 0}, "on_each_pair's_order": {"agree": 9, "disagree": 1}}, "RPBE against r²SCAN+rVV10": {"on_each_member's_sign": {"agree": 5, "disagree": 0}, "on_each_pair's_order": {"agree": 10, "disagree": 0}, "mean_difference": -0.028, "mean_absolute_difference_as_percent_of_the_mean_size": 3.6, "mean_absolute_difference_in_changes_between_members_as_percent_of_their_mean_size": 7.8}, "rev-vdW-DF2 against r²SCAN+rVV10": {"on_each_member's_sign": {"agree": 5, "disagree": 0}, "on_each_pair's_order": {"agree": 9, "disagree": 1}, "mean_difference": -0.098, "mean_absolute_difference_as_percent_of_the_mean_size": 12.6, "mean_absolute_difference_in_changes_between_members_as_percent_of_their_mean_size": 23.5}, "HSE06 against r²SCAN+rVV10": {"on_each_member's_sign": {"agree": 5, "disagree": 0}, "on_each_pair's_order": {"agree": 10, "disagree": 0}, "mean_difference": -0.014, "mean_absolute_difference_as_percent_of_the_mean_size": 1.8, "mean_absolute_difference_in_changes_between_members_as_percent_of_their_mean_size": 1.1}}}, {"quantity": "the energy to take off SnCl₄(g), in eV", "methods_and_checks": ["r²SCAN+rVV10. Each value is one local removal from the lowest structure that a search found, with ligands from within 5 Å. What stays behind was only relaxed, so a value is an upper bound, and can jump by several eV between members with the atom that was within reach and how well its hole heals. All the methods share those structures, so their agreement doesn't make such a jump a trend in etching. None has been checked against a measurement. RPBE, rev-vdW-DF2 and HSE06 are single points on the r²SCAN+rVV10 structures and lattice, and of those only rev-vdW-DF2 has dispersion. The cell keeps the untreated lattice, so a modified layer can be strained. Energies have no zero-point, thermal or spin–orbit terms, and none is a barrier."], "members": [{"member": "4.7 per nm², or 1 for each (1×1) cell of the unreconstructed face", "note": "Bonds cut: 6 Sn–O and 4 Sn–Cl. It had none of its 4 ligands, and took 4 from other atoms.", "r²SCAN+rVV10": 7.19, "RPBE": 2.8, "rev-vdW-DF2": 5.86, "HSE06": 5.45}, {"member": "7.0 per nm², or 3/2 for each (1×1) cell of the unreconstructed face", "note": "Bonds cut: 5 Sn–O and 4 Sn–Cl. It had 1 of its 4 ligands, and took 3 from other atoms.", "r²SCAN+rVV10": 6.23, "RPBE": 1.69, "rev-vdW-DF2": 4.89, "HSE06": 4.37}, {"member": "9.3 per nm², or 2 for each (1×1) cell of the unreconstructed face", "note": "Bonds cut: 4 Sn–O and 4 Sn–Cl. It had 2 of its 4 ligands, and took 2 from other atoms.", "r²SCAN+rVV10": 5.08, "RPBE": 0.57, "rev-vdW-DF2": 3.83, "HSE06": 3.28}], "agreement": {"margin": 0.03, "all methods": {"on_each_member's_sign": {"agree": 3, "disagree": 0}, "on_each_pair's_order": {"agree": 3, "disagree": 0}}, "RPBE against r²SCAN+rVV10": {"on_each_member's_sign": {"agree": 3, "disagree": 0}, "on_each_pair's_order": {"agree": 3, "disagree": 0}, "mean_difference": -4.48, "mean_absolute_difference_as_percent_of_the_mean_size": 72.6, "mean_absolute_difference_in_changes_between_members_as_percent_of_their_mean_size": 7.1}, "rev-vdW-DF2 against r²SCAN+rVV10": {"on_each_member's_sign": {"agree": 3, "disagree": 0}, "on_each_pair's_order": {"agree": 3, "disagree": 0}, "mean_difference": -1.31, "mean_absolute_difference_as_percent_of_the_mean_size": 21.2, "mean_absolute_difference_in_changes_between_members_as_percent_of_their_mean_size": 4.3}, "HSE06 against r²SCAN+rVV10": {"on_each_member's_sign": {"agree": 3, "disagree": 0}, "on_each_pair's_order": {"agree": 3, "disagree": 0}, "mean_difference": -1.8, "mean_absolute_difference_as_percent_of_the_mean_size": 29.2, "mean_absolute_difference_in_changes_between_members_as_percent_of_their_mean_size": 5.7}}}]}